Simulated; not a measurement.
{"material": "P-4m2 HgCdTe₂(100) [zincblende (110)] on I-42d ZnGeP₂(110)", "family": "junctions of semiconductors and insulators", "design": {"substrate": "ZnGeP2", "film": "HgCdTe2", "fit": 1}, "method": "One abrupt interface between two stoichiometric slabs in vacuum, at 0 K, with the film strained to the substrate. Indices are on the axes of each space group's standard setting. Each crystal was relaxed beforehand in r²SCAN+rVV10 in VASP. The learned potential PET-MAD ranked its faces and endings, and with D3 chose the arrangement, and but for magnetic metals and some other magnets set the film's thinning and inner displacements and each slab's far face, which DFT holds as they are. r²SCAN+rVV10 in our DFT code (PAW, 480 eV, dipole correction) relaxed up to 6 Å on each side of the interface, and the same atoms of each slab alone, for up to three pairs of endings. The values are those of the pair with the highest work of separation less the cost of its two cuts, which is the potential's less what the bare slabs gain in DFT. Band edges are those of the unstrained bulk crystals in HSE06, plus any spin–orbit shift from r²SCAN in VASP, lined up by the atoms' potentials in each slab's middle, and followed to the interface along any field there.", "check_against_measurements": {"summary": "The valence offsets were compared with published measurements on 103 pairs, whatever face was measured, and the conduction offsets on 40, many of them derived from measured gaps. They were 0.91 and 0.93 eV off (root mean square). Half of the valence offsets were within 0.38 eV, but 19 missed by over 1 eV, and the worst by 3.9 eV. Sorted afterwards, those with a face that is said to be made neutral by a partly filled plane, or with a warning of a field, did no better than predicting no change, and those with a gap of over 6 eV were about 1.2 eV off. The work and the dipole are unchecked. About a fifth of the library was added after this comparison: most of its magnets, ordered alloys and semimetals, every crystal of over 24 atoms, and those with Pr, Nd or a noble gas.", "properties": {"valence offset": {"bar": "missed, with a mean error in a change of 0.92 eV, against a bar of 0.35 and 1.76 for predicting no change", "least_change_taken_as_resolved": "0.95 eV"}, "conduction offset": {"bar": "missed, with a mean error in a change of 0.70 eV, against a bar of 0.35 and 1.42 for predicting no change", "least_change_taken_as_resolved": "0.95 eV"}}}, "known_limit": "Our DFT code often warns that a k-mesh, which is shifted off Γ, lacks the crystal's symmetry. For 107 bulk crystals with that warning, the HSE06 gaps were within 0.1 eV of VASP's. Its effect on the slabs is untested.", "warnings": ["Spin–orbit coupling may close or invert HgCdTe₂'s gap, which these edges don't allow for, so they may be out by a few tenths of an eV.", "Under this face, HgCdTe₂'s ordered cell has planes with unlike shares of Hg and Cd, where a random alloy's are alike. So its bare levels and the values belong to this ordering and ending, and needn't be the alloy's.", "HgCdTe₂ is a small ordered cell, which stands for a crystal whose mixed atoms are usually disordered. Its gap and band edges may differ from a random one's by a few tenths of an eV.", "Nothing tests how far the two crystals would react in time, or whether this interface could be grown. Other faces, endings or oxygen contents can give very different values."], "caution": "Some of these results are doubtful; see the notes after them.", "substrate": {"formula": "ZnGeP2", "space_group": "I-42d", "lattice_lengths_A": [5.432, 5.432, 10.681], "face": "(110)", "cells_in_the_ending": 1, "outer_planes_before_relaxing": "ZnGeP₂, ZnGeP₂ at 1.9 Å", "on_the_relaxed_bare_face": "each element's outermost atom lies at a depth of 0.0 Å for P, 0.7 Å for Zn and 0.8 Å for Ge", "hse06_gap_eV": 1.87, "r2scan_rvv10_gap_without_spin_orbit_coupling_eV": 1.39, "spin_orbit_coupling_included": true, "bare_ionisation_energy_eV": 5.69, "bare_electron_affinity_eV": 3.83}, "film": {"formula": "HgCdTe2", "space_group": "P-4m2", "lattice_lengths_A": [4.609, 4.609, 6.555], "face": "(100)", "cells_in_the_ending": 1, "outer_planes_before_relaxing": "HgTe, CdTe at 2.3 Å", "on_the_relaxed_bare_face": "each element's outermost atom lies at a depth of 0.0 Å for Te, 0.8 Å for Hg and 2.4 Å for Cd", "note": "The lattice lengths are the unstrained crystal's, and the bare levels the strained film's.", "hse06_gap_eV": 0.43, "r2scan_rvv10_gap_without_spin_orbit_coupling_eV": 0.29, "spin_orbit_coupling_included": true, "bare_ionisation_energy_eV": 5.22, "bare_electron_affinity_eV": 4.79}, "fit": "4 cells of HgCdTe₂(100) on 3 of ZnGeP₂(110), with [001] along [1-11], in 123.1 Å² and 224 atoms; the film is strained by +1.9% and −0.1% in the plane and −0.7% along its normal", "values": {"valence_offset_eV": 0.08, "conduction_offset_eV": -1.35, "work_of_separation_J_per_m2": 0.61, "shortest_distance_across_A": 2.41, "interface_dipole_eV": -0.39, "alignment": "between types I and II, as the two valence edges are nearly level"}, "standard_errors": {"work_of_separation_J_per_m2": 0.01, "valence_offset_eV": 0.11, "conduction_offset_eV": 0.11, "interface_dipole_eV": 0.17, "shortest_distance_across_A": 0.02}, "definitions": {"valence_offset_eV": "The film's valence edge less the substrate's.", "conduction_offset_eV": "The film's conduction edge less the substrate's.", "work_of_separation_J_per_m2": "The energy to part the interface into two relaxed slabs, with the film still strained.", "shortest_distance_across_A": "The shortest distance between an atom of the substrate and one of the film.", "interface_dipole_eV": "How far joining raises the film's levels against the substrate's, from where a common vacuum level puts them.", "standard_errors": "Rough allowances for tied endings, a field in a slab, charge in r²SCAN's bands or a semimetal's gap on the k-mesh. They aren't statistical, and leave out the method's own error."}, "search": ["the learned potential PET-MAD, with D3's dispersion, relaxed 32 placings of 2 pairs of endings, and has a work of separation of 0.64 J/m² for this one", "ZnGeP₂ ends, before relaxing and in one cell of its face, in ZnGeP₂, ZnGeP₂ at 1.9 Å", "HgCdTe₂ ends, before relaxing and in one cell of its face, in HgTe, CdTe at 2.3 Å", "HgCdTe₂'s indices are on its ordered cell's axes, and its (100) is the (110) face of its parent zincblende"], "other_endings": ["in the same DFT with HgCdTe₂ ending in CdTe, HgTe at 2.3 Å, which ranks 0.01 J/m² behind: valence offset −0.14 eV, conduction offset −1.58 eV, dipole −0.73 eV and work of separation 0.60 J/m², with a bare ionisation energy of 5.11 eV for HgCdTe₂ and Cd–P nearest across (its joined cell's furthest atom, of Cd, moved 1.72 Å; less sure, for charge in r²SCAN's own bands and a rearranged joined cell)", "another pair of endings ties with the first, in this ranking or in the potential's alone, so its values could have come first"], "bonding": "shortest distance across 2.41 Å (Hg–P, the film's atom first); contacts within 1.17 times their covalent radii and 0.7 Å of both atoms' shortest: Hg–P 1.6 per nm² at 2.41–2.43 Å, Hg–Zn 0.8 per nm² at 2.48 Å, Hg–Ge 0.8 per nm² at 2.51 Å, Te–P 1.6 per nm² at 2.54 Å, Te–Ge 1.6 per nm² at 2.65–2.96 Å, Te–Zn 1.6 per nm² at 2.68–3.00 Å", "structure": {"cell_A": [[6.579, 0.0, 0.0], [0.3, 18.71, 0.0], [0.0, 0.0, 57.6]], "symbols": "P Zn Ge P P Zn Ge P P Zn Ge P P Zn Ge P P Zn Ge P P Zn Ge P P Zn Ge P P Zn Ge P P Zn Ge P P Zn Ge P P Zn Ge P P Zn Ge P P Zn Ge P P Zn Ge P P Zn Ge P P Zn Ge P P Zn Ge P P Zn Ge P P Zn Ge P P Zn Ge P P Zn Ge P P Zn Ge P P Zn Ge P P Zn Ge P P Zn Ge P P Zn Ge P P Zn Ge P P Zn Ge P P Zn Ge P P Zn Ge P P Zn Ge P P Zn Ge P P Zn Ge P P Zn Ge P P Zn Ge P P Zn Ge P Cd Te Hg Te Cd Te Hg Te Cd Te Hg Te Cd Te Hg Te Cd Te Hg Te Cd Te Hg Te Cd Te Hg Te Cd Te Hg Te Cd Te Hg Te Cd Te Hg Te Cd Te Hg Te Cd Te Hg Te Cd Te Hg Te Cd Te Hg Te Cd Te Hg Te Cd Te Hg Te Cd Te Hg Te Cd Te Hg Te Cd Te Hg Te Cd Te Hg Te", "substrate_atoms": 144, "positions_from_the_learned_potential_A": [[3.18, 2.4, 6.6], [5.2, 3.27, 7.3], [3.02, 0.32, 7.32], [5.47, 5.59, 6.84], [2.27, 5.44, 8.83], [2.29, 3.08, 8.74], [6.55, 0.01, 8.83], [0.05, 2.34, 8.89], [5.54, 5.46, 10.76], [3.57, 18.71, 10.79], [5.53, 3.13, 10.78], [3.33, 2.36, 10.77], [0.05, 2.35, 12.68], [0.0, 0.0, 12.7], [2.24, 3.12, 12.7], [2.27, 5.44, 12.71], [3.32, 2.33, 14.6], [5.53, 3.12, 14.62], [3.29, 0.0, 14.62], [5.58, 5.47, 14.63], [2.29, 5.47, 16.52], [2.24, 3.12, 16.54], [0.0, 0.0, 16.54], [6.61, 2.33, 16.55], [5.56, 5.44, 18.44], [3.29, 0.0, 18.46], [5.53, 3.12, 18.46], [3.34, 2.35, 18.47], [0.05, 2.35, 20.36], [0.0, 0.0, 20.38], [2.24, 3.12, 20.38], [2.27, 5.44, 20.39], [3.32, 2.33, 22.28], [5.53, 3.12, 22.3], [3.29, 0.0, 22.3], [5.58, 5.47, 22.31], [2.31, 5.44, 24.16], [2.23, 3.08, 24.27], [6.57, 0.03, 24.19], [6.57, 2.33, 24.26], [5.59, 5.39, 26.06], [1.18, 6.25, 26.03], [5.51, 3.05, 26.23], [3.26, 2.41, 26.31], [6.45, 2.36, 28.26], [0.36, 18.71, 27.91], [1.99, 3.27, 28.19], [2.19, 5.64, 28.01], [1.09, 8.64, 6.6], [3.11, 9.51, 7.3], [0.93, 6.55, 7.32], [3.38, 11.82, 6.84], [6.75, 11.68, 8.83], [0.19, 9.32, 8.74], [4.45, 6.24, 8.83], [4.53, 8.58, 8.89], [3.45, 11.7, 10.76], [1.18, 6.23, 10.79], [3.44, 9.37, 10.78], [1.24, 8.59, 10.77], [4.53, 8.59, 12.68], [4.49, 6.24, 12.7], [0.15, 9.36, 12.7], [6.76, 11.68, 12.71], [1.22, 8.56, 14.6], [3.44, 9.36, 14.62], [1.2, 6.24, 14.62], [3.49, 11.71, 14.63], [0.2, 11.71, 16.52], [0.15, 9.36, 16.54], [4.49, 6.24, 16.54], [4.51, 8.56, 16.55], [3.47, 11.68, 18.44], [1.2, 6.24, 18.46], [3.44, 9.36, 18.46], [1.24, 8.59, 18.47], [4.53, 8.59, 20.36], [4.49, 6.24, 20.38], [0.15, 9.36, 20.38], [6.76, 11.68, 20.39], [1.22, 8.56, 22.28], [3.44, 9.36, 22.3], [1.2, 6.24, 22.3], [3.49, 11.71, 22.31], [6.75, 11.71, 24.22], [6.72, 9.39, 24.17], [4.49, 6.23, 24.21], [4.52, 8.57, 24.23], [3.42, 11.76, 26.24], [5.74, 12.33, 26.28], [3.45, 9.41, 26.13], [1.3, 8.57, 26.03], [4.64, 8.47, 27.92], [4.44, 6.14, 27.9], [0.22, 9.36, 27.89], [6.52, 11.57, 28.37], [5.58, 14.87, 6.6], [1.01, 15.74, 7.3], [5.41, 12.79, 7.32], [1.28, 18.06, 6.84], [4.66, 17.92, 8.83], [4.68, 15.55, 8.74], [2.36, 12.48, 8.83], [2.44, 14.81, 8.89], [1.35, 17.93, 10.76], [5.67, 12.47, 10.79], [1.35, 15.6, 10.78], [5.72, 14.83, 10.77], [2.44, 14.83, 12.68], [2.39, 12.47, 12.7], [4.64, 15.59, 12.7], [4.66, 17.92, 12.71], [5.71, 14.8, 14.6], [1.35, 15.59, 14.62], [5.68, 12.47, 14.62], [1.39, 17.94, 14.63], [4.68, 17.94, 16.52], [4.64, 15.59, 16.54], [2.39, 12.47, 16.54], [2.42, 14.8, 16.55], [1.37, 17.92, 18.44], [5.68, 12.47, 18.46], [1.35, 15.59, 18.46], [5.73, 14.83, 18.47], [2.44, 14.83, 20.36], [2.39, 12.47, 20.38], [4.64, 15.59, 20.38], [4.66, 17.92, 20.39], [5.71, 14.8, 22.28], [1.35, 15.59, 22.3], [5.68, 12.47, 22.3], [1.39, 17.94, 22.31], [4.68, 17.96, 24.21], [4.63, 15.59, 24.23], [2.39, 12.45, 24.25], [2.43, 14.78, 24.23], [1.44, 17.94, 26.02], [3.32, 0.05, 26.15], [1.29, 15.63, 26.07], [5.73, 14.72, 26.13], [2.38, 14.95, 28.03], [2.08, 12.46, 28.17], [4.68, 15.57, 28.01], [4.79, 17.85, 27.94], [0.46, 2.21, 50.2], [5.99, 18.6, 51.0], [4.55, 18.59, 48.6], [2.62, 2.23, 48.45], [0.89, 2.19, 46.21], [6.13, 18.58, 46.21], [4.44, 18.6, 43.92], [2.55, 2.25, 43.91], [0.89, 2.19, 41.63], [6.13, 18.58, 41.63], [4.44, 18.6, 39.34], [2.55, 2.25, 39.34], [0.89, 2.19, 37.05], [6.13, 18.58, 37.05], [4.44, 18.6, 34.76], [2.55, 2.25, 34.76], [0.88, 2.09, 32.47], [5.98, 18.61, 32.33], [3.8, 0.11, 30.04], [2.94, 2.66, 30.56], [0.54, 6.89, 50.2], [5.77, 4.57, 51.0], [4.33, 4.55, 48.6], [2.69, 6.91, 48.45], [0.97, 6.87, 46.21], [5.9, 4.55, 46.21], [4.22, 4.57, 43.92], [2.63, 6.92, 43.91], [0.97, 6.87, 41.63], [5.9, 4.55, 41.63], [4.22, 4.57, 39.34], [2.63, 6.92, 39.34], [0.97, 6.87, 37.05], [5.9, 4.55, 37.05], [4.22, 4.57, 34.76], [2.63, 6.92, 34.76], [0.8, 6.99, 32.66], [6.07, 4.52, 32.66], [5.22, 5.15, 30.03], [1.35, 7.38, 29.68], [0.61, 11.57, 50.2], [5.84, 9.25, 51.0], [4.4, 9.23, 48.6], [2.77, 11.59, 48.45], [1.04, 11.55, 46.21], [5.98, 9.23, 46.21], [4.29, 9.24, 43.92], [2.7, 11.6, 43.91], [1.04, 11.55, 41.63], [5.98, 9.23, 41.63], [4.29, 9.24, 39.34], [2.7, 11.6, 39.34], [1.04, 11.55, 37.05], [5.98, 9.23, 37.05], [4.29, 9.24, 34.76], [2.7, 11.6, 34.76], [1.09, 11.41, 32.42], [5.82, 9.29, 32.29], [4.04, 9.77, 29.89], [3.09, 12.16, 30.61], [0.69, 16.24, 50.2], [5.92, 13.93, 51.0], [4.48, 13.91, 48.6], [2.84, 16.26, 48.45], [1.12, 16.23, 46.21], [6.05, 13.91, 46.21], [4.37, 13.92, 43.92], [2.78, 16.28, 43.91], [1.12, 16.23, 41.63], [6.05, 13.91, 41.63], [4.37, 13.92, 39.34], [2.78, 16.28, 39.34], [1.12, 16.23, 37.05], [6.05, 13.91, 37.05], [4.37, 13.92, 34.76], [2.78, 16.28, 34.76], [1.06, 16.33, 32.58], [6.25, 13.89, 32.64], [5.36, 14.44, 30.14], [1.55, 16.74, 29.69]], "relaxed_positions_A": [[3.18, 2.4, 6.6], [5.2, 3.27, 7.3], [3.02, 0.32, 7.32], [5.47, 5.59, 6.84], [2.27, 5.44, 8.83], [2.29, 3.08, 8.74], [6.55, 0.01, 8.83], [0.05, 2.34, 8.89], [5.54, 5.46, 10.76], [3.57, 18.71, 10.79], [5.53, 3.13, 10.78], [3.33, 2.36, 10.77], [0.05, 2.35, 12.68], [0.0, 0.0, 12.7], [2.24, 3.12, 12.7], [2.27, 5.44, 12.71], [3.32, 2.33, 14.6], [5.53, 3.12, 14.62], [3.29, 0.0, 14.62], [5.58, 5.47, 14.63], [2.29, 5.47, 16.52], [2.24, 3.12, 16.54], [0.0, 0.0, 16.54], [6.61, 2.33, 16.55], [5.56, 5.44, 18.44], [3.29, 0.0, 18.46], [5.53, 3.12, 18.46], [3.34, 2.35, 18.47], [0.05, 2.35, 20.36], [0.0, 0.0, 20.38], [2.24, 3.12, 20.38], [2.27, 5.44, 20.39], [3.32, 2.33, 22.28], [5.53, 3.12, 22.3], [3.29, 0.0, 22.3], [5.58, 5.47, 22.31], [2.3, 5.43, 24.17], [2.23, 3.08, 24.27], [6.57, 0.03, 24.19], [6.56, 2.34, 24.28], [5.58, 5.4, 26.07], [1.17, 6.26, 26.02], [5.5, 3.07, 26.24], [3.25, 2.43, 26.33], [6.45, 2.39, 28.28], [0.35, 18.76, 27.89], [1.99, 3.29, 28.2], [2.19, 5.65, 28.0], [1.09, 8.64, 6.6], [3.11, 9.51, 7.3], [0.93, 6.55, 7.32], [3.38, 11.82, 6.84], [6.75, 11.68, 8.83], [0.19, 9.32, 8.74], [4.45, 6.24, 8.83], [4.53, 8.58, 8.89], [3.45, 11.7, 10.76], [1.18, 6.23, 10.79], [3.44, 9.37, 10.78], [1.24, 8.59, 10.77], [4.53, 8.59, 12.68], [4.49, 6.24, 12.7], [0.15, 9.36, 12.7], [6.76, 11.68, 12.71], [1.22, 8.56, 14.6], [3.44, 9.36, 14.62], [1.2, 6.24, 14.62], [3.49, 11.71, 14.63], [0.2, 11.71, 16.52], [0.15, 9.36, 16.54], [4.49, 6.24, 16.54], [4.51, 8.56, 16.55], [3.47, 11.68, 18.44], [1.2, 6.24, 18.46], [3.44, 9.36, 18.46], [1.24, 8.59, 18.47], [4.53, 8.59, 20.36], [4.49, 6.24, 20.38], [0.15, 9.36, 20.38], [6.76, 11.68, 20.39], [1.22, 8.56, 22.28], [3.44, 9.36, 22.3], [1.2, 6.24, 22.3], [3.49, 11.71, 22.31], [6.76, 11.72, 24.22], [6.72, 9.39, 24.17], [4.48, 6.23, 24.21], [4.53, 8.57, 24.23], [3.43, 11.75, 26.24], [5.75, 12.33, 26.27], [3.46, 9.41, 26.13], [1.3, 8.59, 26.03], [4.65, 8.48, 27.94], [4.44, 6.15, 27.91], [0.21, 9.39, 27.87], [6.54, 11.59, 28.39], [5.58, 14.87, 6.6], [1.01, 15.74, 7.3], [5.41, 12.79, 7.32], [1.28, 18.06, 6.84], [4.66, 17.92, 8.83], [4.68, 15.55, 8.74], [2.36, 12.48, 8.83], [2.44, 14.81, 8.89], [1.35, 17.93, 10.76], [5.67, 12.47, 10.79], [1.35, 15.6, 10.78], [5.72, 14.83, 10.77], [2.44, 14.83, 12.68], [2.39, 12.47, 12.7], [4.64, 15.59, 12.7], [4.66, 17.92, 12.71], [5.71, 14.8, 14.6], [1.35, 15.59, 14.62], [5.68, 12.47, 14.62], [1.39, 17.94, 14.63], [4.68, 17.94, 16.52], [4.64, 15.59, 16.54], [2.39, 12.47, 16.54], [2.42, 14.8, 16.55], [1.37, 17.92, 18.44], [5.68, 12.47, 18.46], [1.35, 15.59, 18.46], [5.73, 14.83, 18.47], [2.44, 14.83, 20.36], [2.39, 12.47, 20.38], [4.64, 15.59, 20.38], [4.66, 17.92, 20.39], [5.71, 14.8, 22.28], [1.35, 15.59, 22.3], [5.68, 12.47, 22.3], [1.39, 17.94, 22.31], [4.68, 17.96, 24.21], [4.64, 15.59, 24.23], [2.4, 12.46, 24.25], [2.43, 14.79, 24.24], [1.44, 17.94, 26.03], [3.32, 0.06, 26.16], [1.29, 15.63, 26.08], [5.73, 14.72, 26.13], [2.38, 14.96, 28.04], [2.1, 12.46, 28.18], [4.67, 15.57, 28.0], [4.81, 17.85, 27.95], [0.49, 2.21, 50.18], [6.02, 18.6, 50.98], [4.58, 18.58, 48.58], [2.65, 2.23, 48.43], [0.92, 2.19, 46.19], [6.15, 18.58, 46.19], [4.47, 18.6, 43.9], [2.58, 2.24, 43.9], [0.92, 2.19, 41.61], [6.15, 18.58, 41.61], [4.47, 18.6, 39.32], [2.58, 2.24, 39.32], [0.92, 2.19, 37.03], [6.15, 18.58, 37.03], [4.47, 18.6, 34.75], [2.58, 2.24, 34.74], [0.86, 2.05, 32.45], [5.98, 18.57, 32.31], [3.68, 0.12, 29.98], [2.94, 2.68, 30.59], [0.56, 6.89, 50.18], [5.8, 4.57, 50.98], [4.36, 4.55, 48.58], [2.72, 6.91, 48.43], [1.0, 6.87, 46.19], [5.93, 4.55, 46.19], [4.25, 4.57, 43.9], [2.66, 6.92, 43.9], [1.0, 6.87, 41.61], [5.93, 4.55, 41.61], [4.25, 4.57, 39.32], [2.66, 6.92, 39.32], [1.0, 6.87, 37.03], [5.93, 4.55, 37.03], [4.25, 4.57, 34.75], [2.66, 6.92, 34.74], [0.81, 6.96, 32.63], [6.08, 4.5, 32.66], [5.26, 5.16, 30.02], [1.41, 7.38, 29.7], [0.64, 11.56, 50.18], [5.87, 9.25, 50.98], [4.43, 9.23, 48.58], [2.8, 11.58, 48.43], [1.07, 11.55, 46.19], [6.0, 9.23, 46.19], [4.32, 9.24, 43.9], [2.73, 11.6, 43.9], [1.07, 11.55, 41.61], [6.0, 9.23, 41.61], [4.32, 9.24, 39.32], [2.73, 11.6, 39.32], [1.07, 11.55, 37.03], [6.0, 9.23, 37.03], [4.32, 9.24, 34.75], [2.73, 11.6, 34.74], [1.07, 11.36, 32.4], [5.82, 9.25, 32.31], [4.0, 9.8, 29.87], [3.09, 12.18, 30.65], [0.71, 16.24, 50.18], [5.95, 13.92, 50.98], [4.51, 13.91, 48.58], [2.87, 16.26, 48.43], [1.15, 16.23, 46.19], [6.08, 13.9, 46.19], [4.4, 13.92, 43.9], [2.81, 16.28, 43.9], [1.15, 16.23, 41.61], [6.08, 13.9, 41.61], [4.4, 13.92, 39.32], [2.81, 16.28, 39.32], [1.15, 16.23, 37.03], [6.08, 13.9, 37.03], [4.4, 13.92, 34.75], [2.81, 16.28, 34.74], [1.07, 16.31, 32.57], [6.27, 13.87, 32.64], [5.37, 14.45, 30.14], [1.54, 16.68, 29.7]], "largest_force_eV_per_A": 0.035}, "notes_on_the_results": {"warnings": ["The joined cell has rearranged, moving an atom of Te in HgCdTe₂ by 1.4 Å, and another search could end elsewhere."]}, "run_times": ["structure search with the learned potential PET-MAD and D3 (224 atoms): 423 s on 16 vCPUs (AMD EPYC).", "r²SCAN+rVV10 potentials and edges of a bulk crystal in our DFT code, 2 runs (4 to 8 atoms): 4 to 5 s each on 16 vCPUs (AMD EPYC).", "HSE06 band edges of a bulk crystal in our DFT code, 2 runs (4 to 8 atoms): 8 to 21 s each on 16 vCPUs (AMD EPYC).", "r²SCAN+rVV10 relaxation of a slab in our DFT code, 2 runs (224 atoms): 518 to 1,228 s each on 60 vCPUs (AMD EPYC).", "r²SCAN+rVV10 single point of a slab in our DFT code, 2 runs (224 atoms): 335 to 392 s each on 60 vCPUs (AMD EPYC, Intel Xeon).", "r²SCAN+rVV10 relaxation of a slab in our DFT code, 3 runs (80 to 144 atoms): 202 to 415 s each on 16 vCPUs (AMD EPYC, Intel Xeon).", "r²SCAN+rVV10 single point of a slab in our DFT code, 3 runs (80 to 144 atoms): 164 to 438 s each on 16 vCPUs (AMD EPYC, Intel Xeon)."]}